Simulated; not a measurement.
{"formula": "FrCrP2S7", "space_group": "C2", "property": "magnetic ground state among collinear orders", "method": {"name": "r²SCAN+rVV10", "program": "dft", "known_error": "On insulators without a U in our tests, it told rightly whether a magnet has a net moment or is an antiferromagnet in 124 of 135, missed measured ordered moments by 0.4 μB on average, and gave an order to 9 of 22 that really have none."}, "notes": ["The moments are spins alone, and a site's is that within a sphere whose radius is about 0.4 of its atom's shortest bond.", "The values with spin–orbit coupling rest on a further run, with no atom moved and the spins started along c. All the others leave it out.", "Nearly all the compounds of Fr from which the hull is built are copies of like elements' compounds, so a missing competing phase is likelier than usual.", "Without a U, the gap in r²SCAN+rVV10 of a compound with moments on an open d shell can be several times too narrow."], "caution": "Some of these results are doubtful; see the notes after them.", "structure": {"cell": {"a": 8.615, "b": 9.529, "c": 6.861, "beta": 97.36}, "sites": [["Fr", "2a", 0, 0, 0], ["Cr", "2b", 0, 0.4118, 0.5], ["P", "4c", 0.1998, 0.7617, 0.5735], ["S", "2b", 0, 0.8948, 0.5], ["S", "4c", 0.1374, 0.588, 0.7118], ["S", "4c", 0.1593, 0.3841, 0.2377], ["S", "4c", 0.1832, 0.2402, 0.6619]], "relaxed_in": "r²SCAN+rVV10", "starting_structure": "a guess, made by putting other elements into another crystal's structure, with its cell estimated from like compounds, by learned potentials and a fit to DFT's volumes"}, "values": {"magnetic_order": "antiferromagnetic", "kind_of_order_is_decided_in_this_method": true, "net_moment_μB_per_formula_unit": 0.0, "site_moments_μB": {"Cr": [2.71, -2.71]}, "with_spin_orbit": {"sizes_of_spin_moments_μB": {"Cr": 2.71}}, "without_it_on_the_same_k_points": {"sizes_of_spin_moments_μB": {"Cr": 2.71}}, "list_of_orders": [{"order": "the ground state's order (spins opposed in all of the Cr–Cr pairs at 6.42 Å and none at 6.86 Å)", "energy_meV_per_magnetic_atom": -7.1}, {"order": "spins opposed in all of the Cr–Cr pairs at 6.42 Å and all at 6.86 Å", "energy_meV_per_magnetic_atom": -7.1}, {"order": "spins opposed in half of the Cr–Cr pairs at 6.42 Å and none at 6.86 Å", "energy_meV_per_magnetic_atom": -4.4}, {"order": "spins opposed in half of the Cr–Cr pairs at 6.42 Å and all at 6.86 Å", "energy_meV_per_magnetic_atom": -4.3}, {"order": "parallel spins", "energy_meV_per_magnetic_atom": 0}]}, "ground_state": {"method": "r²SCAN+rVV10", "program": "dft", "energy_above_hull_meV_per_atom": 0}, "notes_on_the_results": {"notes": ["By their coarse meshes of k-points, the list's energies can be several meV off.", "Spins are opposed in all of the Cr–Cr pairs at 6.42 Å and in none at 6.86 Å. The spins form alternating (010) layers, 4.8 Å apart. With its spins parallel, the net moment is 3.00 μB per formula unit, which counts the spin outside the spheres too.", "This is the lowest state found from seven collinear starts. The list's distances and energies, per Cr, are from rougher runs with fewer k-points, on the structure relaxed from parallel spins. With the full k-points, and relaxed only where that promised a gain, this state lies 7.0 meV per Cr below parallel spins. Relaxing this order promised next to no gain, so its structure is the one to which the parallel start relaxed. The list leaves out further states, from 0.0 up."]}}